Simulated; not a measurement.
{"material": "C2/m Al₂O₃(100) on Pnma NdScO₃(101)", "family": "junctions of semiconductors and insulators", "design": {"substrate": "NdScO3", "film": "Al2O3 C2/m", "fit": 1}, "method": "One abrupt interface between two stoichiometric slabs in vacuum, at 0 K, with the film strained to the substrate. Indices are on the axes of each space group's standard setting. Each crystal was relaxed beforehand in r²SCAN+rVV10 in VASP. The learned potential PET-MAD ranked its faces and endings, and with D3 chose the arrangement, and but for magnetic metals and some other magnets set the film's thinning and inner displacements and each slab's far face, which DFT holds as they are. r²SCAN+rVV10 in our DFT code (PAW, 480 eV, dipole correction) relaxed up to 6 Å on each side of the interface, and the same atoms of each slab alone, for up to three pairs of endings. The values are those of the pair with the highest work of separation less the cost of its two cuts, which is the potential's less what the bare slabs gain in DFT. Band edges are those of the unstrained bulk crystals in HSE06, plus any spin–orbit shift from r²SCAN in VASP, lined up by the atoms' potentials in each slab's middle, and followed to the interface along any field there.", "check_against_measurements": {"summary": "The valence offsets were compared with published measurements on 103 pairs, whatever face was measured, and the conduction offsets on 40, many of them derived from measured gaps. They were 0.91 and 0.93 eV off (root mean square). Half of the valence offsets were within 0.38 eV, but 19 missed by over 1 eV, and the worst by 3.9 eV. Sorted afterwards, those with a face that is said to be made neutral by a partly filled plane, or with a warning of a field, did no better than predicting no change, and those with a gap of over 6 eV were about 1.2 eV off. The work and the dipole are unchecked. About a fifth of the library was added after this comparison: most of its magnets, ordered alloys and semimetals, every crystal of over 24 atoms, and those with Pr, Nd or a noble gas.", "properties": {"valence offset": {"bar": "missed, with a mean error in a change of 0.92 eV, against a bar of 0.35 and 1.76 for predicting no change", "least_change_taken_as_resolved": "0.95 eV"}, "conduction offset": {"bar": "missed, with a mean error in a change of 0.70 eV, against a bar of 0.35 and 1.42 for predicting no change", "least_change_taken_as_resolved": "0.95 eV"}}}, "known_limit": "Our DFT code often warns that a k-mesh, which is shifted off Γ, lacks the crystal's symmetry. For 107 bulk crystals with that warning, the HSE06 gaps were within 0.1 eV of VASP's. Its effect on the slabs is untested.", "warnings": ["The 4f electrons of Nd are held in the core, as for a trivalent atom, by pslibrary's PAW files with an added f projector that was set by agreement with VASP.", "In real NdScO₃, 4f levels can lie inside this gap, which may then be narrower by half an eV or more, and neither code has them.", "Nothing tests how far the two crystals would react in time, or whether this interface could be grown. Other faces, endings or oxygen contents can give very different values."], "caution": "Some of these results are doubtful; see the notes after them.", "substrate": {"formula": "NdScO3", "space_group": "Pnma", "lattice_lengths_A": [5.796, 8.004, 5.571], "face": "(101)", "cells_in_the_ending": 1, "outer_planes_before_relaxing": "O₃, Sc₄O at 0.5 Å, O₃ at 0.9 Å, Nd₂O₄ at 2.3 Å (the cut goes through a plane of O₄, and leaves it partly filled, with O₃)", "on_the_relaxed_bare_face": "each element's outermost atom lies at a depth of 0.0 Å for O, 0.2 Å for Sc and 1.9 Å for Nd", "hse06_gap_eV": 6.12, "r2scan_rvv10_gap_without_spin_orbit_coupling_eV": 4.91, "spin_orbit_coupling_included": true, "bare_ionisation_energy_eV": 5.91, "bare_electron_affinity_eV": -0.21}, "film": {"formula": "Al2O3", "space_group": "C2/m", "lattice_lengths_A": [11.754, 2.903, 5.61], "face": "(100)", "cells_in_the_ending": 1, "outer_planes_before_relaxing": "AlO₂, Al at 0.9 Å, O₂ at 2.0 Å", "on_the_relaxed_bare_face": "each element's outermost atom lies at a depth of 0.0 Å for O and 0.3 Å for Al", "note": "The lattice lengths are the unstrained crystal's, and the bare levels the strained film's.", "hse06_gap_eV": 6.64, "r2scan_rvv10_gap_without_spin_orbit_coupling_eV": 5.57, "spin_orbit_coupling_included": false, "bare_ionisation_energy_eV": 7.98, "bare_electron_affinity_eV": 1.34}, "fit": "4 cells of Al₂O₃(100) on 1 of NdScO₃(101), with [02-1] along [010], in 64.3 Å² and 260 atoms; the film is strained by +1.1% and −2.3% in the plane and +0.6% along its normal", "values": {"valence_offset_eV": -0.72, "conduction_offset_eV": -0.2, "work_of_separation_J_per_m2": 1.7, "shortest_distance_across_A": 1.88, "interface_dipole_eV": 1.35, "alignment": "staggered (type II), with the lower conduction edge in Al₂O₃ and the higher valence edge in NdScO₃"}, "standard_errors": {}, "definitions": {"valence_offset_eV": "The film's valence edge less the substrate's.", "conduction_offset_eV": "The film's conduction edge less the substrate's.", "work_of_separation_J_per_m2": "The energy to part the interface into two relaxed slabs, with the film still strained.", "shortest_distance_across_A": "The shortest distance between an atom of the substrate and one of the film.", "interface_dipole_eV": "How far joining raises the film's levels against the substrate's, from where a common vacuum level puts them."}, "search": ["the learned potential PET-MAD, with D3's dispersion, relaxed 48 placings of 3 pairs of endings, and has a work of separation of 1.80 J/m² for this one", "NdScO₃ ends, before relaxing and in one cell of its face, in O₃, Sc₄O at 0.5 Å, O₃ at 0.9 Å, Nd₂O₄ at 2.3 Å (the cut goes through a plane of O₄, and leaves it partly filled, with O₃)", "Al₂O₃ ends, before relaxing and in one cell of its face, in AlO₂, Al at 0.9 Å, O₂ at 2.0 Å", "the potential has no spin, and was given La in place of Nd"], "other_endings": ["in the same DFT with NdScO₃ ending in O, Nd₂O₄ at 1.3 Å, Nd₂ at 1.6 Å, O₃ at 2.9 Å (the cut goes through a plane of O₃, and leaves it partly filled, with O), which ranks 0.67 J/m² behind: valence offset −1.40 eV, conduction offset −0.88 eV, dipole +0.27 eV and work of separation 1.01 J/m², with a bare ionisation energy of 6.32 eV for NdScO₃ and Al–O nearest across (its joined cell's furthest atom, of O, moved 0.40 Å)", "in the same DFT with NdScO₃ ending in Nd₂O₂, O₃ at 1.5 Å, Sc₄O at 2.0 Å, O₃ at 2.4 Å (the cut goes through a plane of Nd₄O₄, and leaves it partly filled, with Nd₂O₂), which ranks 1.03 J/m² behind: valence offset −1.11 eV, conduction offset −0.59 eV, dipole +0.99 eV and work of separation 0.69 J/m², with a bare ionisation energy of 5.88 eV for NdScO₃ and Al–O nearest across (its joined cell's furthest atom, of O, moved 0.47 Å)"], "bonding": "shortest distance across 1.88 Å (Al–O, the film's atom first); contacts within 1.17 times their covalent radii and 0.7 Å of both atoms' shortest: Al–O 4.7 per nm² at 1.88–1.95 Å, O–Sc 6.2 per nm² at 2.15–2.21 Å", "structure": {"cell_A": [[8.004, 0.0, 0.0], [0.0, 8.039, 0.0], [0.0, 0.0, 56.0]], "symbols": "O Nd Nd O O O O Nd Nd O O O O Sc Sc Sc Sc O O O O Nd Nd O O O O Nd Nd O O O O Sc Sc Sc Sc O O O O Nd Nd O O O O Nd Nd O O O O Sc Sc Sc Sc O O O O Nd Nd O O O O Nd Nd O O O O Sc Sc Sc Sc O O O O Nd Nd O O O O Nd Nd O O O O Sc Sc Sc Sc O O O O O Al Al O O Al Al O O O O Al Al O O Al Al O O O O Al Al O O Al Al O O O O Al Al O O Al Al O O O O Al Al O O Al Al O O O O Al Al O O Al Al O O O O Al Al O O Al Al O O O O Al Al O O Al Al O O O O Al Al O O Al Al O O O O Al Al O O Al Al O O O O Al Al O O Al Al O O O O Al Al O O Al Al O O O O Al Al O O Al Al O O O O Al Al O O Al Al O O O O Al Al O O Al Al O O O O Al Al O O Al Al O O", "substrate_atoms": 100, "positions_from_the_learned_potential_A": [[2.0, 2.74, 6.67], [2.0, 4.78, 7.51], [2.0, 0.82, 7.71], [4.56, 3.76, 7.97], [7.45, 3.77, 7.97], [3.64, 6.89, 7.82], [0.36, 6.88, 7.82], [6.0, 1.87, 8.14], [6.0, 5.59, 8.13], [6.0, 7.78, 9.31], [3.63, 1.43, 9.41], [0.38, 1.43, 9.42], [2.0, 4.02, 9.67], [8.0, 7.44, 9.81], [0.01, 3.46, 9.94], [3.99, 3.47, 9.94], [4.01, 7.44, 9.81], [6.0, 2.84, 10.21], [4.48, 5.46, 10.31], [7.54, 5.46, 10.32], [2.0, 7.27, 10.4], [2.0, 1.31, 11.68], [2.0, 5.33, 11.78], [4.4, 7.88, 11.94], [7.61, 7.88, 11.94], [3.57, 3.1, 11.96], [0.43, 3.1, 11.96], [6.01, 5.76, 12.1], [6.01, 1.6, 12.2], [6.0, 3.8, 13.38], [3.54, 5.54, 13.57], [0.46, 5.54, 13.57], [2.0, 0.11, 13.7], [0.0, 3.54, 13.98], [0.0, 7.56, 13.98], [4.0, 7.56, 13.98], [4.0, 3.54, 13.98], [6.0, 6.98, 14.26], [4.46, 1.54, 14.4], [7.55, 1.54, 14.4], [2.0, 3.29, 14.58], [2.0, 5.46, 15.7], [2.0, 1.32, 15.82], [4.46, 4.04, 15.98], [7.55, 4.04, 15.98], [3.54, 7.23, 16.0], [0.46, 7.23, 16.0], [6.0, 1.91, 16.16], [6.0, 5.81, 16.28], [6.0, 7.98, 17.4], [3.54, 1.68, 17.58], [0.46, 1.68, 17.58], [2.0, 4.29, 17.72], [0.0, 7.72, 18.0], [0.0, 3.7, 18.0], [4.0, 3.7, 18.0], [4.0, 7.72, 18.0], [6.0, 3.11, 18.27], [4.46, 5.72, 18.41], [7.55, 5.72, 18.41], [2.0, 7.47, 18.6], [2.0, 1.59, 19.72], [2.0, 5.5, 19.84], [4.46, 0.18, 20.0], [7.55, 0.18, 20.0], [3.54, 3.37, 20.01], [0.46, 3.37, 20.01], [6.0, 6.09, 20.17], [6.0, 1.95, 20.29], [6.0, 4.16, 21.51], [3.57, 5.86, 21.79], [0.39, 5.86, 21.6], [1.98, 0.41, 21.74], [0.01, 3.85, 22.01], [0.02, 7.86, 22.05], [3.96, 7.92, 22.06], [3.98, 3.8, 22.02], [5.99, 7.33, 22.36], [4.53, 1.84, 22.28], [7.6, 1.84, 22.44], [2.0, 3.63, 22.51], [2.06, 5.74, 23.95], [1.9, 1.8, 23.99], [4.47, 3.92, 24.02], [7.59, 4.19, 24.02], [3.4, 7.94, 24.1], [0.5, 7.54, 24.09], [6.0, 2.05, 24.2], [5.96, 5.8, 24.2], [5.98, 7.93, 25.47], [3.84, 1.81, 26.28], [0.1, 1.8, 25.58], [1.99, 3.85, 25.41], [7.84, 7.89, 25.99], [0.07, 3.84, 26.03], [3.9, 3.91, 26.04], [4.11, 7.85, 26.01], [5.99, 3.8, 26.32], [3.86, 5.91, 25.72], [0.05, 5.9, 26.34], [3.77, 2.03, 49.33], [6.03, 7.8, 49.3], [7.9, 7.92, 49.06], [4.89, 0.9, 48.5], [5.88, 1.91, 47.46], [7.92, 7.91, 47.24], [6.9, 6.93, 46.25], [5.95, 1.85, 45.58], [5.79, 0.0, 45.47], [3.99, 1.8, 45.37], [5.84, 1.96, 43.62], [2.02, 1.77, 43.49], [3.87, 1.92, 43.44], [6.92, 0.87, 42.69], [5.89, 7.94, 41.68], [3.96, 1.83, 41.58], [4.92, 2.87, 40.57], [5.97, 7.85, 39.82], [7.82, 8.01, 39.77], [4.01, 7.82, 39.64], [5.85, 7.97, 37.89], [4.04, 1.75, 37.76], [5.89, 1.9, 37.71], [6.94, 6.88, 36.96], [7.9, 7.93, 35.95], [5.98, 1.81, 35.85], [4.94, 0.85, 34.84], [3.99, 3.82, 34.09], [3.84, 1.96, 34.04], [6.03, 7.8, 33.91], [7.85, 7.96, 32.16], [4.07, 7.76, 32.06], [5.91, 7.92, 31.99], [4.96, 2.85, 31.16], [3.92, 1.84, 30.18], [5.98, 7.85, 30.1], [5.0, 6.81, 29.11], [3.93, 1.84, 28.23], [3.84, 7.88, 28.17], [2.05, 1.64, 28.28], [1.77, 0.02, 49.33], [4.03, 5.79, 49.3], [5.9, 5.91, 49.06], [2.89, 6.93, 48.5], [3.88, 7.94, 47.46], [5.92, 5.9, 47.24], [4.89, 4.92, 46.25], [3.95, 7.88, 45.58], [3.79, 6.03, 45.47], [1.99, 7.83, 45.37], [3.84, 7.99, 43.62], [0.02, 7.8, 43.49], [1.87, 7.95, 43.44], [4.92, 6.9, 42.69], [3.89, 5.93, 41.68], [1.96, 7.86, 41.58], [2.92, 0.86, 40.57], [3.97, 5.84, 39.82], [5.82, 6.0, 39.77], [2.01, 5.81, 39.64], [3.85, 5.96, 37.89], [2.04, 7.78, 37.76], [3.89, 7.93, 37.71], [4.94, 4.87, 36.96], [5.9, 5.92, 35.95], [3.98, 7.84, 35.85], [2.94, 6.88, 34.84], [1.99, 1.81, 34.09], [1.84, 7.99, 34.04], [4.03, 5.79, 33.91], [5.88, 5.94, 32.13], [2.06, 5.74, 32.06], [3.91, 5.9, 31.99], [2.99, 0.86, 31.3], [1.93, 7.89, 30.36], [3.97, 5.85, 30.12], [2.92, 4.9, 29.13], [1.95, 7.87, 28.6], [1.85, 6.06, 28.32], [0.07, 7.87, 28.15], [7.77, 6.05, 49.33], [2.03, 3.78, 49.3], [3.9, 3.9, 49.06], [0.89, 4.92, 48.5], [1.88, 5.93, 47.46], [3.92, 3.89, 47.24], [2.89, 2.91, 46.25], [1.95, 5.87, 45.58], [1.79, 4.02, 45.47], [7.99, 5.82, 45.37], [1.84, 5.98, 43.62], [6.03, 5.79, 43.49], [7.88, 5.94, 43.44], [2.92, 4.89, 42.69], [1.88, 3.92, 41.68], [7.96, 5.85, 41.58], [0.92, 6.89, 40.57], [1.97, 3.83, 39.82], [3.82, 3.99, 39.77], [0.01, 3.8, 39.64], [1.85, 3.95, 37.89], [0.04, 5.77, 37.76], [1.89, 5.92, 37.71], [2.94, 2.86, 36.96], [3.9, 3.91, 35.95], [1.98, 5.83, 35.85], [0.94, 4.87, 34.84], [7.99, 7.83, 34.09], [7.84, 5.98, 34.04], [2.03, 3.78, 33.91], [3.88, 3.93, 32.13], [0.04, 3.76, 32.02], [1.9, 3.9, 31.99], [0.93, 6.83, 31.29], [7.95, 5.89, 30.18], [1.98, 3.83, 30.12], [1.01, 2.79, 29.13], [7.97, 5.87, 28.25], [7.97, 3.89, 28.18], [6.09, 5.75, 28.24], [5.77, 4.04, 49.33], [0.02, 1.77, 49.3], [1.9, 1.89, 49.06], [6.9, 2.91, 48.5], [7.88, 3.92, 47.46], [1.92, 1.88, 47.24], [0.89, 0.9, 46.25], [7.95, 3.86, 45.58], [7.79, 2.01, 45.47], [5.99, 3.81, 45.37], [7.84, 3.97, 43.62], [4.03, 3.78, 43.49], [5.88, 3.93, 43.44], [0.92, 2.88, 42.69], [7.89, 1.91, 41.68], [5.96, 3.84, 41.58], [6.92, 4.88, 40.57], [7.97, 1.82, 39.82], [1.82, 1.98, 39.77], [6.01, 1.79, 39.64], [7.85, 1.94, 37.89], [6.04, 3.76, 37.76], [7.89, 3.91, 37.71], [0.94, 0.86, 36.96], [1.9, 1.9, 35.95], [7.98, 3.82, 35.85], [6.94, 2.86, 34.84], [5.99, 5.82, 34.09], [5.84, 3.97, 34.04], [0.03, 1.77, 33.91], [1.87, 1.95, 32.16], [6.05, 1.74, 32.01], [7.9, 1.9, 31.99], [6.95, 4.85, 31.17], [5.94, 3.87, 30.14], [7.98, 1.81, 30.12], [6.92, 0.88, 29.12], [5.97, 3.84, 28.21], [5.81, 1.94, 28.26], [3.96, 3.8, 28.16]], "relaxed_positions_A": [[2.0, 2.74, 6.67], [2.0, 4.78, 7.51], [2.0, 0.82, 7.71], [4.56, 3.76, 7.97], [7.45, 3.77, 7.97], [3.64, 6.89, 7.82], [0.36, 6.88, 7.82], [6.0, 1.87, 8.14], [6.0, 5.59, 8.13], [6.0, 7.78, 9.31], [3.63, 1.43, 9.41], [0.38, 1.43, 9.42], [2.0, 4.02, 9.67], [8.0, 7.44, 9.81], [0.01, 3.46, 9.94], [3.99, 3.47, 9.94], [4.01, 7.44, 9.81], [6.0, 2.84, 10.21], [4.48, 5.46, 10.31], [7.54, 5.46, 10.32], [2.0, 7.27, 10.4], [2.0, 1.31, 11.68], [2.0, 5.33, 11.78], [4.4, 7.88, 11.94], [7.61, 7.88, 11.94], [3.57, 3.1, 11.96], [0.43, 3.1, 11.96], [6.01, 5.76, 12.1], [6.01, 1.6, 12.2], [6.0, 3.8, 13.38], [3.54, 5.54, 13.57], [0.46, 5.54, 13.57], [2.0, 0.11, 13.7], [0.0, 3.54, 13.98], [0.0, 7.56, 13.98], [4.0, 7.56, 13.98], [4.0, 3.54, 13.98], [6.0, 6.98, 14.26], [4.46, 1.54, 14.4], [7.55, 1.54, 14.4], [2.0, 3.29, 14.58], [2.0, 5.46, 15.7], [2.0, 1.32, 15.82], [4.46, 4.04, 15.98], [7.55, 4.04, 15.98], [3.54, 7.23, 16.0], [0.46, 7.23, 16.0], [6.0, 1.91, 16.16], [6.0, 5.81, 16.28], [6.0, 7.98, 17.4], [3.54, 1.68, 17.58], [0.46, 1.68, 17.58], [2.0, 4.29, 17.72], [0.0, 7.72, 18.0], [0.0, 3.7, 18.0], [4.0, 3.7, 18.0], [4.0, 7.72, 18.0], [6.0, 3.11, 18.27], [4.46, 5.72, 18.41], [7.55, 5.72, 18.41], [2.0, 7.47, 18.6], [2.0, 1.59, 19.72], [2.0, 5.5, 19.84], [4.46, 0.18, 20.0], [7.55, 0.18, 20.0], [3.54, 3.37, 20.01], [0.46, 3.37, 20.01], [6.0, 6.09, 20.17], [6.0, 1.95, 20.29], [6.01, 4.15, 21.44], [3.54, 5.87, 21.77], [0.43, 5.86, 21.57], [1.98, 0.47, 21.72], [0.01, 3.86, 21.97], [0.01, 7.86, 22.02], [3.96, 7.93, 22.03], [3.99, 3.8, 21.98], [5.99, 7.27, 22.33], [4.58, 1.84, 22.28], [7.58, 1.84, 22.45], [2.0, 3.63, 22.5], [2.07, 5.73, 23.85], [1.85, 1.78, 23.91], [4.51, 3.95, 23.97], [7.57, 4.22, 23.98], [3.34, 7.96, 24.05], [0.51, 7.51, 24.04], [6.01, 2.12, 24.2], [5.97, 5.82, 24.19], [5.96, 7.97, 25.35], [3.84, 1.82, 26.2], [0.11, 1.82, 25.51], [1.99, 3.86, 25.31], [7.83, 7.91, 25.91], [0.09, 3.86, 25.96], [3.89, 3.93, 25.95], [4.09, 7.87, 25.91], [5.99, 3.8, 26.25], [3.88, 5.92, 25.62], [0.01, 5.91, 26.29], [3.76, 2.04, 49.27], [6.02, 7.8, 49.25], [7.9, 7.93, 49.01], [4.89, 0.9, 48.45], [5.88, 1.92, 47.4], [7.92, 7.91, 47.19], [6.89, 6.93, 46.19], [5.94, 1.85, 45.52], [5.78, 0.01, 45.42], [3.98, 1.81, 45.32], [5.83, 1.97, 43.57], [2.02, 1.77, 43.44], [3.87, 1.93, 43.39], [6.92, 0.88, 42.64], [5.88, 7.95, 41.63], [3.95, 1.84, 41.53], [4.91, 2.88, 40.52], [5.96, 7.86, 39.77], [7.82, 8.01, 39.72], [4.0, 7.82, 39.59], [5.85, 7.98, 37.83], [4.03, 1.76, 37.7], [5.88, 1.91, 37.65], [6.93, 6.89, 36.9], [7.9, 7.93, 35.89], [5.97, 1.82, 35.79], [4.93, 0.85, 34.78], [3.98, 3.82, 34.03], [3.83, 1.97, 33.98], [6.02, 7.81, 33.86], [7.85, 7.97, 32.1], [4.07, 7.77, 32.0], [5.9, 7.93, 31.92], [4.95, 2.85, 31.09], [3.91, 1.85, 30.12], [5.97, 7.85, 30.04], [4.99, 6.82, 29.04], [3.93, 1.85, 28.15], [3.84, 7.9, 28.1], [2.05, 1.65, 28.21], [1.76, 0.03, 49.27], [4.02, 5.79, 49.25], [5.89, 5.92, 49.01], [2.89, 6.93, 48.45], [3.87, 7.95, 47.4], [5.91, 5.9, 47.19], [4.89, 4.93, 46.19], [3.94, 7.88, 45.52], [3.78, 6.04, 45.42], [1.98, 7.84, 45.32], [3.83, 8.0, 43.57], [0.02, 7.8, 43.44], [1.87, 7.96, 43.39], [4.92, 6.91, 42.64], [3.88, 5.94, 41.63], [1.95, 7.87, 41.53], [2.91, 0.87, 40.52], [3.96, 5.85, 39.77], [5.81, 6.0, 39.72], [2.0, 5.81, 39.59], [3.85, 5.97, 37.83], [2.03, 7.79, 37.7], [3.88, 7.94, 37.65], [4.93, 4.88, 36.9], [5.9, 5.92, 35.89], [3.97, 7.85, 35.79], [2.93, 6.88, 34.78], [1.98, 1.81, 34.03], [1.83, 8.0, 33.98], [4.02, 5.8, 33.86], [5.87, 5.95, 32.07], [2.05, 5.75, 32.0], [3.91, 5.91, 31.93], [2.99, 0.87, 31.23], [1.93, 7.9, 30.29], [3.96, 5.86, 30.06], [2.91, 4.91, 29.06], [1.95, 7.88, 28.54], [1.84, 6.07, 28.25], [0.06, 7.88, 28.1], [7.76, 6.06, 49.27], [2.02, 3.78, 49.25], [3.89, 3.91, 49.01], [0.88, 4.92, 48.45], [1.87, 5.94, 47.4], [3.91, 3.89, 47.19], [2.89, 2.92, 46.19], [1.94, 5.87, 45.52], [1.78, 4.03, 45.42], [7.99, 5.83, 45.32], [1.83, 5.99, 43.57], [6.02, 5.79, 43.44], [7.87, 5.95, 43.39], [2.92, 4.9, 42.64], [1.88, 3.93, 41.63], [7.96, 5.86, 41.53], [0.91, 6.9, 40.52], [1.96, 3.84, 39.77], [3.81, 3.99, 39.72], [0.0, 3.8, 39.59], [1.84, 3.96, 37.83], [0.03, 5.78, 37.7], [1.88, 5.93, 37.65], [2.93, 2.87, 36.9], [3.89, 3.91, 35.89], [1.97, 5.84, 35.79], [0.93, 4.87, 34.78], [7.98, 7.84, 34.03], [7.83, 5.99, 33.98], [2.02, 3.79, 33.86], [3.87, 3.94, 32.07], [0.04, 3.76, 31.95], [1.9, 3.9, 31.92], [0.92, 6.84, 31.23], [7.95, 5.9, 30.12], [1.97, 3.84, 30.06], [1.0, 2.79, 29.06], [7.96, 5.88, 28.18], [7.96, 3.9, 28.12], [6.08, 5.75, 28.18], [5.76, 4.05, 49.27], [0.02, 1.77, 49.25], [1.89, 1.9, 49.01], [6.89, 2.91, 48.45], [7.88, 3.93, 47.4], [1.91, 1.88, 47.19], [0.88, 0.91, 46.19], [7.94, 3.86, 45.52], [7.78, 2.02, 45.42], [5.99, 3.82, 45.32], [7.83, 3.98, 43.57], [4.02, 3.78, 43.44], [5.87, 3.94, 43.39], [0.91, 2.89, 42.64], [7.88, 1.92, 41.63], [5.95, 3.85, 41.53], [6.92, 4.89, 40.52], [7.97, 1.83, 39.77], [1.81, 1.98, 39.72], [6.0, 1.79, 39.59], [7.85, 1.95, 37.83], [6.03, 3.77, 37.7], [7.88, 3.92, 37.65], [0.93, 0.86, 36.9], [1.89, 1.9, 35.89], [7.97, 3.83, 35.79], [6.93, 2.86, 34.78], [5.98, 5.83, 34.03], [5.83, 3.98, 33.98], [0.02, 1.78, 33.86], [1.86, 1.95, 32.1], [6.04, 1.75, 31.95], [7.89, 1.91, 31.92], [6.94, 4.86, 31.1], [5.93, 3.87, 30.07], [7.98, 1.82, 30.07], [6.91, 0.89, 29.06], [5.97, 3.84, 28.13], [5.81, 1.94, 28.2], [3.96, 3.81, 28.1]], "largest_force_eV_per_A": 0.064}, "notes_on_the_results": {"warnings": ["NdScO₃'s bare levels, and so the dipole, are those of its partly filled plane, and may be far from a real surface's. So may the line-up, where the crystals hardly bond."]}, "run_times": ["structure search with the learned potential PET-MAD and D3 (260 atoms): 986 s on 16 vCPUs (AMD EPYC).", "r²SCAN+rVV10 potentials and edges of a bulk crystal in our DFT code, 2 runs (10 to 20 atoms): 5 to 8 s each on 16 vCPUs (AMD EPYC, Intel Xeon).", "HSE06 band edges of a bulk crystal in our DFT code (20 atoms): 75 s on 60 vCPUs (AMD EPYC).", "HSE06 band edges of a bulk crystal in our DFT code (10 atoms): 27 s on 16 vCPUs (Intel Xeon).", "r²SCAN+rVV10 relaxation of a slab in our DFT code, 7 runs (100 to 260 atoms): 88 to 1,507 s each on 16 vCPUs (AMD EPYC, Intel Xeon).", "r²SCAN+rVV10 single point of a slab in our DFT code, 3 runs (260 atoms): 226 to 289 s each on 60 vCPUs (Intel Xeon).", "r²SCAN+rVV10 single point of a slab in our DFT code, 4 runs (100 to 160 atoms): 147 to 322 s each on 16 vCPUs (AMD EPYC, Intel Xeon)."]}